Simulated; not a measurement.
{"property": "nucleation of a metal on a surface: a small cluster", "metal": "Mo", "atoms": 2, "substrate": "bare InP(110)", "series": ["Mo clusters on bare InP(110), by the number of atoms", "Clusters of 2 atoms on bare InP(110), by the metal", "Clusters of 2 Mo atoms, by the substrate"], "slab": "The slab was cut from the bulk crystal, with 5 atomic layers and a bare, relaxed back. The lowest 2 are held. Its cell has 60 atoms.", "method": "Plane-wave PAW DFT, with a dipole correction, a 2×2 k-mesh shifted off Γ and 0.03 eV of Gaussian smearing, from which the energies are extrapolated to none. r²SCAN+rVV10 (cutoff 450 eV) chose the structures. PBEsol (420 eV) and rev-vdW-DF2 (420 eV) relaxed those again wherever they give a value, with no wider search. All are on r²SCAN+rVV10's lattice. HSE06+D3(BJ) (420 eV) gives single points on r²SCAN+rVV10's structures. In the DFT code each final energy had a search for lower electronic states with collinear spins, which doesn't try every magnetic order. There is no spin–orbit, zero-point or thermal term, and no vibrations were calculated. The free atom is in each method's lowest state, which needn't be the real atom's.", "search": "The learned potentials PET-MAD-S v1.6.0 and PET-OMat-S v1.0.0 (with D3) and a third one relaxed 486 random, grown and altered starts, some of them as deep as the lone adatom, and any that split or came within 4.3 Å of its periodic image was dropped. r²SCAN+rVV10 at 450 eV on a 1×1 k-mesh shifted off Γ began to relax 12 of their low structures, and went on with 3, of which 2 had the full settings. A potential also chose some of the relaxations' steps, but every structure here ends on DFT's own forces (at most 0.06 eV/Å, or 0.08 in the other relaxed methods). The lone adatom was relaxed from a structure that another search had found.", "definitions": "On the learned potentials most of this metal's clusters break bonds of this surface, so flat and heaped ones aren't compared. The energies are of the lowest structure that was met by relaxing clusters onto the surface, and include any reaction, so the binding against free atoms is only a lower bound. A positive binding is a gain.", "known_errors": "This method missed our own marks against measurements. In r²SCAN+rVV10, dimers' binding on metals had a median error of 47% (0.09 eV; always guessing the measured median gives 34%), too strong in 6 of 14, with the right sign in 10 of 11 changes over 0.1 eV. Lone atoms' binding, nearly all on metals, had a median error of 26% (0.53 eV; always guessing the measured median gives 15%), too strong in 21 of 26, with the right sign in 48 of 62 changes over 0.1 eV. Whether the flat cluster of six is the lower gave the observed wetting in 50 of 59 pairs, and wrongly said 'wets' in 9 and 'does not wet' in 0, while guessing that metals alone are wetted gets 50. No nitride, silica or passivated face was among these. A search of twice the effort from another seed, on 5 random pairs of this sort, ended over 0.1 eV lower for 3 of 10 structures and as much higher for 1 (by at most 0.6 eV, or 4% of that one's binding against free atoms).", "doubts": ["Some of these results are doubtful; see the notes after them."], "energies_eV": {"binding per atom, against lone adatoms": {"r²SCAN+rVV10": 0.65, "PBEsol": 0.66, "rev-vdW-DF2": 0.44, "HSE06+D3(BJ)": 0.54}, "energy per atom over the bulk metal": {"r²SCAN+rVV10": 1.64, "PBEsol": 1.34, "rev-vdW-DF2": 1.44}, "binding per atom, against free atoms": {"r²SCAN+rVV10": 4.35, "PBEsol": 5.77, "rev-vdW-DF2": 5.32, "HSE06+D3(BJ)": 4.28}}, "agreement_on_the_sign": {"binding per atom, against lone adatoms": "all 4 methods agree"}, "structures_in_r²SCAN+rVV10": {"surface_cell_ang": [[12.49, 0.0], [0.0, 11.77]], "lowest": {"shape": "a line", "distances_between_neighbours_ang": [2.9], "each_atom's_nearest_in_the_slab_ang": ["P 2.32, P 2.33, P 2.40, P 2.47", "P 2.36, P 2.37, P 2.38, P 2.64"], "heights_over_the_clean_slab's_highest_atom_but_H_ang": [-2.04, -2.63], "slab_bonds_parted": {"In–P": 1}, "largest_move_of_a_slab_atom_but_H_ang": 3.19, "bader_charge_e": 1.43, "atoms'_Hirshfeld_moments_muB": [0.7, 0.8], "moment_of_the_cell_muB": 2.0, "highest_filled_and_lowest_empty_level_on_the_mesh_from_the_vacuum_eV": [-4.42, -3.97], "binding_within_the_cluster_lifted_off_and_frozen_eV": 1.22, "binding_of_that_frozen_cluster_to_the_slab_eV": 7.47, "distance_to_its_periodic_image_ang": 9.0, "atoms_from_its_middle_ang": ["Mo 0.00 -1.42 0.29", "Mo 0.00 1.42 -0.29"], "nearest_slab_atoms_ang": ["P -1.84 0.00 0.16", "P 1.84 0.00 0.17", "P -0.01 2.93 1.54", "P 0.00 -2.63 2.37", "P 0.00 -2.43 -1.96", "P 0.00 3.38 -2.06", "In 2.16 1.85 -2.05", "In -2.16 1.85 -2.05", "In 0.00 0.11 3.05", "In -2.22 -3.54 1.59", "In 2.21 -3.55 1.60"]}}, "states_in_HSE06+D3(BJ)": {"lowest": {"moment_of_the_cell_muB": 2.0, "highest_filled_and_lowest_empty_level_on_the_mesh_from_the_vacuum_eV": [-4.56, -3.81]}, "clean slab": {"band_edges_from_the_vacuum_on_a_2x2_mesh_through_Gamma_eV": [-5.6, -3.9]}}, "lone_adatom": {"binding_against_the_free_atom_eV": {"r²SCAN+rVV10": 3.69, "PBEsol": 5.11, "rev-vdW-DF2": 4.89, "HSE06+D3(BJ)": 3.73}, "in_r²SCAN+rVV10": {"each_atom's_nearest_in_the_slab_ang": ["P 2.39, P 2.39, P 2.42, P 2.43"], "heights_over_the_clean_slab's_highest_atom_but_H_ang": [-2.11], "slab_bonds_parted": {"In–P": 2}, "largest_move_of_a_slab_atom_but_H_ang": 3.35, "bader_charge_e": 0.87, "atoms'_Hirshfeld_moments_muB": [1.3], "moment_of_the_cell_muB": 2.0, "highest_filled_and_lowest_empty_level_on_the_mesh_from_the_vacuum_eV": [-4.45, -4.02]}}, "free_atom's_unpaired_electrons": {"r²SCAN+rVV10": 6.0, "PBEsol": 6.0, "rev-vdW-DF2": 6.0, "HSE06+D3(BJ)": 6.0}, "bulk_metal_cohesive_energy_eV": {"r²SCAN+rVV10": 5.99, "PBEsol": 7.12, "rev-vdW-DF2": 6.76}, "clean_slab_in_r²SCAN+rVV10": {"band_edges_from_the_vacuum_on_a_2x2_mesh_through_Gamma_eV": [-5.41, -4.07]}, "notes_on_the_results": {"doubts": ["The lone adatom lies 2.1 Å below the slab's highest atom but H, and so in the surface or a hollow of it.", "An atom of the lowest cluster lies 2.6 Å below the slab's highest atom but H, and so in the surface or a hollow of it.", "The cluster that the energies use lies wholly beneath the slab's top layer, so they say nothing of how the metal binds to this surface or wets it.", "On the learned potentials, bonds of the slab parted under 71% of the clusters of four that were let down on it. Such structures are many, so a lower one may well have been missed, for the lone adatom too."]}, "run_times": ["relaxations with a learned potential, and not DFT, 3 runs (61 to 62 atoms): 6 to 10 s each on one shared H100.", "search for a cluster's structures on the learned potential PET-MAD-S v1.6.0, 2 runs (61 to 62 atoms): 292 to 450 s each on 8 vCPUs (AMD EPYC).", "search for a cluster's structures on the learned potential PET-OMat-S v1.0.0, 2 runs (61 to 62 atoms): 277 to 648 s each on 8 vCPUs (AMD EPYC).", "r²SCAN+rVV10 points of a first look at a cluster, in the DFT code, 11 runs (61 to 62 atoms): 158 to 564 s each on 8 vCPUs (AMD EPYC, Intel Xeon).", "r²SCAN+rVV10 points of a first look at a cluster (first steps chosen on PET-MAD-S v1.6.0, corrected to them), in the DFT code, 3 runs (61 to 62 atoms): 139 to 389 s each on 8 vCPUs (AMD EPYC, Intel Xeon).", "r²SCAN+rVV10 points of a first look at a cluster (first steps chosen on PET-OMat-S v1.0.0, corrected to them), in the DFT code, 2 runs (61 to 62 atoms): 276 to 506 s each on 8 vCPUs (Intel Xeon).", "r²SCAN+rVV10 points that relax a cluster (first steps chosen on PET-OMat-S v1.0.0, corrected to them), in the DFT code, 2 runs (61 to 62 atoms): 70 to 355 s each on 8 vCPUs (Intel Xeon).", "r²SCAN+rVV10 points that relax a cluster, with the search for lower states (first steps chosen on PET-OMat-S v1.0.0, corrected to them), in the DFT code, 2 runs (61 to 62 atoms): 273 to 355 s each on 16 vCPUs (AMD EPYC, Intel Xeon).", "search for a cluster's structures at the lone adatom's depth, on the learned potential PET-MAD-S v1.6.0 (62 atoms): 107 s on 16 vCPUs (Intel Xeon).", "search for a cluster's structures at the lone adatom's depth, on the learned potential PET-OMat-S v1.0.0 (62 atoms): 124 s on 16 vCPUs (AMD EPYC).", "r²SCAN+rVV10 points of a first look at a cluster (first steps chosen on PET-MAD-S v1.6.0, corrected to them), in the DFT code, 2 runs (62 atoms): 35 to 52 s each on one H100.", "r²SCAN+rVV10 points of a first look at a cluster (first steps chosen on PET-OMat-S v1.0.0, corrected to them), in the DFT code, 2 runs (62 atoms): 24 to 44 s each on one H100.", "r²SCAN+rVV10 points that relax a cluster (first steps chosen on PET-MAD-S v1.6.0, corrected to them), in the DFT code, 2 runs (62 atoms): 24 to 25 s each on one H100.", "r²SCAN+rVV10 points that relax a cluster, with the search for lower states (first steps chosen on PET-MAD-S v1.6.0, corrected to them), in the DFT code (62 atoms): 28 s on one H100.", "PBEsol points that relax a cluster, with the search for lower states (first steps chosen on PET-MAD-S v1.6.0, corrected to them), in the DFT code (62 atoms): 33 s on one H100.", "rev-vdW-DF2 points that relax a cluster, with the search for lower states (first steps chosen on PET-MAD-S v1.6.0, corrected to them), in the DFT code (62 atoms): 44 s on one H100.", "HSE06+D3(BJ) single point of a cluster on its slab, with the search for lower states, in the DFT code, 2 runs (61 to 62 atoms): 45 to 52 s each on one H100.", "r²SCAN+rVV10 single points of a cluster lifted off its slab, with the search for lower states, in the DFT code (2 atoms): 12 s on one H100.", "r²SCAN+rVV10 relaxation of a clean slab (60 atoms): 79 s on 16 vCPUs (AMD EPYC).", "test of whether clusters break a slab's bonds, on the learned potential PET-MAD-S v1.6.0 (64 atoms): 189 s on 4 vCPUs (AMD EPYC).", "test of whether clusters break a slab's bonds, on the learned potential PET-OMat-S v1.0.0 (64 atoms): 154 s on 4 vCPUs (AMD EPYC).", "drawing of a cluster's random starts, 5 runs (61 to 63 atoms): 2 s each on 4 vCPUs (AMD EPYC).", "PBEsol relaxation of a clean slab, 2 runs (60 atoms): 11 to 75 s each on 16 vCPUs (AMD EPYC).", "PBEsol points that relax a cluster, with the search for lower states (first steps chosen on PET-OMat-S v1.0.0, corrected to them), in the DFT code (61 atoms): 291 s on 16 vCPUs (AMD EPYC).", "rev-vdW-DF2 relaxation of a clean slab, 2 runs (60 atoms): 16 to 112 s each on 16 vCPUs (AMD EPYC).", "rev-vdW-DF2 points that relax a cluster, with the search for lower states (first steps chosen on PET-OMat-S v1.0.0, corrected to them), in the DFT code (61 atoms): 153 s on 16 vCPUs (AMD EPYC).", "HSE06+D3(BJ) single point of a cluster on its slab, with the search for lower states, in the DFT code (61 atoms): 44 s on one H200.", "r²SCAN+rVV10 points that relax a cluster, with the search for lower states, in the DFT code (61 atoms): 23 s on one H100.", "PBEsol points that relax a cluster, with the search for lower states, in the DFT code (61 atoms): 34 s on one H100.", "rev-vdW-DF2 points that relax a cluster, with the search for lower states, in the DFT code (61 atoms): 32 s on one H100.", "r²SCAN+rVV10 single point of a clean slab, with the search for lower states, in the DFT code (60 atoms): 84 s on 16 vCPUs (AMD EPYC).", "r²SCAN+rVV10 states of a free atom in the DFT code (1 atoms): 25 s on 8 vCPUs (AMD EPYC).", "r²SCAN+rVV10 relaxation of a bulk metal in the DFT code (1 atoms): 9 s on 8 vCPUs (AMD EPYC).", "r²SCAN+rVV10 single point of a clean slab, for its band edges, in the DFT code (60 atoms): 10 s on one H200.", "PBEsol single point of a clean slab, with the search for lower states, in the DFT code (60 atoms): 40 s on 16 vCPUs (AMD EPYC).", "PBEsol states of a free atom in the DFT code (1 atoms): 10 s on 8 vCPUs (AMD EPYC).", "PBEsol relaxation of a bulk metal in the DFT code (1 atoms): 7 s on 8 vCPUs (AMD EPYC).", "rev-vdW-DF2 single point of a clean slab, with the search for lower states, in the DFT code (60 atoms): 50 s on 16 vCPUs (AMD EPYC).", "rev-vdW-DF2 states of a free atom in the DFT code (1 atoms): 18 s on 8 vCPUs (AMD EPYC).", "rev-vdW-DF2 relaxation of a bulk metal in the DFT code (1 atoms): 7 s on 8 vCPUs (AMD EPYC).", "HSE06+D3(BJ) single point of a clean slab, with the search for lower states, in the DFT code (60 atoms): 35 s on one H200.", "HSE06+D3(BJ) states of a free atom in the DFT code (1 atoms): 21 s on 8 vCPUs (AMD EPYC).", "HSE06+D3(BJ) single point of a clean slab, for its band edges, in the DFT code (60 atoms): 12 s on one H200."]}